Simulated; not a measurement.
{"series": "Thermal ALD from Ru(acac)3 and Al(N(CH3)2)3 and then H2", "what_changes": "the film or its face", "about": "These values are gathered from the members' own records, and the series may have further members that aren't given here. A pair of members is compared in the methods that have both. The methods disagree on it if two put it in opposite orders, each by more than any stated margin, and it's otherwise too close to tell if one is within that margin. Signs are counted likewise. A percentage is null where the mean size is within the margin. Agreement between methods doesn't show that they're right.", "quantities": [{"quantity": "the lowest temperature at which one dose of the precursor by itself leaves a C atom a nm² in broken ligands, in K", "methods_and_checks": ["Our own mean-field simulations of thermal ALD on one face of the film, every 25 °C from 50 to 650 °C, with rate constants from plane-wave DFT: rev-vdW-DF2's structures and vibrations, and each functional's single points. Doses are 10 Pa of the precursor for 2 s and 100 Pa of each co-reactant for 10 s. optB88-vdW is close kin to rev-vdW-DF2, and RPBE has no dispersion, which can give a molecule a false barrier to landing. The model has only the film's own surface and buries free carbon only where a quantity says so, so it can miss the decomposition that ends a real window. It assumes that by-products never return, so that an uphill cycle can run, that a dose of Si or B limits itself, and that just one layer of a compound film can react in a cycle, and mixes freely. It also assumes that H and a co-reactant's own species don't crowd the precursor's, though in DFT's layers they do. Many windows rest on that, so a note gives rev-vdW-DF2's value with shared crowding where it differs. Each cycle has its own list of steps, whose choice can change a carbon-bearing precursor's growth hundreds of times, and decide whether there is any. A full layer can jam, since a step's products need their whole size in it, which can give a false lack of growth. Growth can be very sensitive to those sizes: making one residue 7% smaller cut one cycle's a hundredfold, and giving fragments that differ only in H their own sizes, in place of one, moved some onsets by over 200 K, in several functionals alike. Growth counts as the film's where it's near its composition, the precursor doesn't go on depositing with its residues, and no one foreign solid stays favoured, with over one atom a nm² of its foreign elements on the face, through all the doses (in unlimited growth, the precursor's) of the last cycle, or of most of the last ones where they swing. One usually is after some dose, so a real film may be impure. Growth doesn't count as self-limited where a longer dose of the precursor, or of a co-reactant with Al or Zn, was found to raise the deposit steeply, to several layers. All four functionals put every checked deposition from a halide, a carbonyl or RuO4 too far uphill, by about half of its enthalpy's mean size, so a lack of growth, or etching, may be false even where they agree. This model missed our pass mark against published processes (70% of each outcome right, and temperatures within 50 K, better than guessing their median and 75% in order). So did an earlier version, whose cases guided its changes. It ran at its own doses, on flat faces, and is fitted to no case, but wasn't built blind to any. Growth counted, self-limited or not, at any temperature that the paper tried, unless one foreign solid stayed favoured. The figures are rev-vdW-DF2's. Its new cases are too few for a pass. Of 6 processes that grew the metal, it grew it in 3, but all of those are just old cases with one more dose. In 6 that grew an oxide or a nitride, it grew no metal, but nothing else either. For 7 precursors, its temperatures of decomposition were a mean 219 K from the published ones (42% of the absolute temperature; +162 K with its sign), or 120 K (23%; +40 K) if their carbon can become graphite, against 85 K for guessing their median. Many of the published ones are only upper bounds, and one is disputed. On the old cases, which are no test of the changes, it grew the metal in 19 of the 24 that did (RPBE in 4, and rev-vdW-DF2 in 2 if every adsorbate crowds every other), and wrongly in 3 of the 11 that didn't. It was off by 78 K (16%; +58 K) in 18 lowest reported temperatures of growth, against 47 K for guessing, and by 267 K (50%; +255 K) in 8 of decomposition, or 126 K (24%; +37 K) with graphite, against 86 K. Temperatures outside 50 to 650 °C count as those ends, and without graphite 9 of the 15 precursors didn't decompose below 650 °C. Most of the processes that grew the metal burn the ligands of Ru, Rh or Ir, and none confirms the model's growth from a chloride, or of a silicide or an aluminide. The model also missed our pass mark on published processes for Co, Cu, Ni, Pt, W and four nitrides, with no silicide or aluminide among them. They were listed beforehand, but the model was then changed after runs on closely related cycles, and a few weren't calculated. In rev-vdW-DF2 it grew the metal in 13 of 15 that did (7 if every adsorbate crowds every other, and 4 in RPBE), though two of those were only a Cu precursor's own decomposition. The count stayed at 13 until more of nitrogen's steps were added, which made it 14, but that came after these results had been seen, so the gain is no test. It grew the metal in just 2 of 12 more that had been set aside as poorer tests. It grew a conducting nitride in 2 of 10 that did, and only from 450 °C. Of 28 that gave an oxide, another nitride or nothing, it wrongly grew the conductor in 11 (4 with that crowding), and nothing in 14. With O₂ or O₃ as the only co-reactant, all 12 processes of Co, Cu, Ni and W really gave oxides, but it gave the metal in 7. It was off by a mean 122 K (23% of the absolute temperature; +89 K with its sign) in 11 lowest reported temperatures of growth, most of all on the nitrides, against 79 K for guessing their median. In 11 temperatures of decomposition, many only bounds and none on Cu or Ni, it was off by 264 K (51%; +264 K), or 135 K (26%; +84 K) with graphite, against 66 K. Those figures count as 650 °C the 2 that didn't grow below that, and the 7 that didn't decompose (1 with graphite)."], "members": [{"member": "RuAl(100)", "note": "Perhaps lower in rev-vdW-DF2, r²SCAN+rVV10 and optB88-vdW. The precursor's carbon has no sink in the model's main runs, so any that stays shuts the face, and limits the growth by assumption. A lack of deposition by the precursor alone, or a window's upper end, is therefore no sign that it's stable. In the other limit, if its carbon can also become graphite with no barrier, which may be too easy, the precursor alone still stops up to 650 °C in rev-vdW-DF2. Other residues, or fragments that don't reach bare C, can still shut the face, so that is no sign of stability either. Near or below the simulated amounts of O*, DFT's layers rebuild the face or react, so their saturation is unsure, and a real face may go on reacting.", "rev-vdW-DF2": 323.0, "r²SCAN+rVV10": 323.0, "optB88-vdW": 323.0, "RPBE": 348.0}, {"member": "RuAl(110)", "note": "None up to 923 K in RPBE. Perhaps lower in rev-vdW-DF2, r²SCAN+rVV10 and optB88-vdW. As the precursor lands, a ligand already lets go of much of its hold on the metal, so its binding includes that, and its first barriers aren't those of the whole molecule. Whether a search finds such a form is partly chance, and can make similar precursors' binding differ by over 2 eV. The precursor's carbon has no sink in the model's main runs, so any that stays shuts the face, and limits the growth by assumption. A lack of deposition by the precursor alone, or a window's upper end, is therefore no sign that it's stable. In the other limit, if its carbon can also become graphite with no barrier, which may be too easy, the precursor alone first goes on depositing at 500 °C in rev-vdW-DF2. Only bare C atoms and chains become graphite, so any other fragments can jam the face, and delay that by over 100 K.", "rev-vdW-DF2": 323.0, "r²SCAN+rVV10": 323.0, "optB88-vdW": 323.0}], "agreement": {"margin": 25.0, "all methods but RPBE": {"on_each_member's_sign": {"agree": 2, "disagree": 0}, "on_each_pair's_order": {"agree": 0, "disagree": 0, "too_close_to_tell": 1}}, "all methods": {"on_each_member's_sign": {"agree": 2, "disagree": 0}, "on_each_pair's_order": {"agree": 0, "disagree": 0, "too_close_to_tell": 1}}, "r²SCAN+rVV10 against rev-vdW-DF2": {"on_each_member's_sign": {"agree": 2, "disagree": 0}, "on_each_pair's_order": {"agree": 0, "disagree": 0, "too_close_to_tell": 1}, "mean_difference": 0.0, "mean_absolute_difference_as_percent_of_the_mean_size": 0.0, "mean_absolute_difference_in_changes_between_members_as_percent_of_their_mean_size": null}, "optB88-vdW against rev-vdW-DF2": {"on_each_member's_sign": {"agree": 2, "disagree": 0}, "on_each_pair's_order": {"agree": 0, "disagree": 0, "too_close_to_tell": 1}, "mean_difference": 0.0, "mean_absolute_difference_as_percent_of_the_mean_size": 0.0, "mean_absolute_difference_in_changes_between_members_as_percent_of_their_mean_size": null}}}, {"quantity": "the width of the film's window of self-limited growth up to 400 °C, in K (25 for each temperature in it)", "methods_and_checks": ["Our own mean-field simulations of thermal ALD on one face of the film, every 25 °C from 50 to 650 °C, with rate constants from plane-wave DFT: rev-vdW-DF2's structures and vibrations, and each functional's single points. Doses are 10 Pa of the precursor for 2 s and 100 Pa of each co-reactant for 10 s. optB88-vdW is close kin to rev-vdW-DF2, and RPBE has no dispersion, which can give a molecule a false barrier to landing. The model has only the film's own surface and buries free carbon only where a quantity says so, so it can miss the decomposition that ends a real window. It assumes that by-products never return, so that an uphill cycle can run, that a dose of Si or B limits itself, and that just one layer of a compound film can react in a cycle, and mixes freely. It also assumes that H and a co-reactant's own species don't crowd the precursor's, though in DFT's layers they do. Many windows rest on that, so a note gives rev-vdW-DF2's value with shared crowding where it differs. Each cycle has its own list of steps, whose choice can change a carbon-bearing precursor's growth hundreds of times, and decide whether there is any. A full layer can jam, since a step's products need their whole size in it, which can give a false lack of growth. Growth can be very sensitive to those sizes: making one residue 7% smaller cut one cycle's a hundredfold, and giving fragments that differ only in H their own sizes, in place of one, moved some onsets by over 200 K, in several functionals alike. Growth counts as the film's where it's near its composition, the precursor doesn't go on depositing with its residues, and no one foreign solid stays favoured, with over one atom a nm² of its foreign elements on the face, through all the doses (in unlimited growth, the precursor's) of the last cycle, or of most of the last ones where they swing. One usually is after some dose, so a real film may be impure. Growth doesn't count as self-limited where a longer dose of the precursor, or of a co-reactant with Al or Zn, was found to raise the deposit steeply, to several layers. All four functionals put every checked deposition from a halide, a carbonyl or RuO4 too far uphill, by about half of its enthalpy's mean size, so a lack of growth, or etching, may be false even where they agree. This model missed our pass mark against published processes (70% of each outcome right, and temperatures within 50 K, better than guessing their median and 75% in order). So did an earlier version, whose cases guided its changes. It ran at its own doses, on flat faces, and is fitted to no case, but wasn't built blind to any. Growth counted, self-limited or not, at any temperature that the paper tried, unless one foreign solid stayed favoured. The figures are rev-vdW-DF2's. Its new cases are too few for a pass. Of 6 processes that grew the metal, it grew it in 3, but all of those are just old cases with one more dose. In 6 that grew an oxide or a nitride, it grew no metal, but nothing else either. For 7 precursors, its temperatures of decomposition were a mean 219 K from the published ones (42% of the absolute temperature; +162 K with its sign), or 120 K (23%; +40 K) if their carbon can become graphite, against 85 K for guessing their median. Many of the published ones are only upper bounds, and one is disputed. On the old cases, which are no test of the changes, it grew the metal in 19 of the 24 that did (RPBE in 4, and rev-vdW-DF2 in 2 if every adsorbate crowds every other), and wrongly in 3 of the 11 that didn't. It was off by 78 K (16%; +58 K) in 18 lowest reported temperatures of growth, against 47 K for guessing, and by 267 K (50%; +255 K) in 8 of decomposition, or 126 K (24%; +37 K) with graphite, against 86 K. Temperatures outside 50 to 650 °C count as those ends, and without graphite 9 of the 15 precursors didn't decompose below 650 °C. Most of the processes that grew the metal burn the ligands of Ru, Rh or Ir, and none confirms the model's growth from a chloride, or of a silicide or an aluminide. The model also missed our pass mark on published processes for Co, Cu, Ni, Pt, W and four nitrides, with no silicide or aluminide among them. They were listed beforehand, but the model was then changed after runs on closely related cycles, and a few weren't calculated. In rev-vdW-DF2 it grew the metal in 13 of 15 that did (7 if every adsorbate crowds every other, and 4 in RPBE), though two of those were only a Cu precursor's own decomposition. The count stayed at 13 until more of nitrogen's steps were added, which made it 14, but that came after these results had been seen, so the gain is no test. It grew the metal in just 2 of 12 more that had been set aside as poorer tests. It grew a conducting nitride in 2 of 10 that did, and only from 450 °C. Of 28 that gave an oxide, another nitride or nothing, it wrongly grew the conductor in 11 (4 with that crowding), and nothing in 14. With O₂ or O₃ as the only co-reactant, all 12 processes of Co, Cu, Ni and W really gave oxides, but it gave the metal in 7. It was off by a mean 122 K (23% of the absolute temperature; +89 K with its sign) in 11 lowest reported temperatures of growth, most of all on the nitrides, against 79 K for guessing their median. In 11 temperatures of decomposition, many only bounds and none on Cu or Ni, it was off by 264 K (51%; +264 K), or 135 K (26%; +84 K) with graphite, against 66 K. Those figures count as 650 °C the 2 that didn't grow below that, and the 7 that didn't decompose (1 with graphite)."], "members": [{"member": "RuAl(100)", "note": "The precursor's carbon has no sink in the model's main runs, so any that stays shuts the face, and limits the growth by assumption. A lack of deposition by the precursor alone, or a window's upper end, is therefore no sign that it's stable. In the other limit, if its carbon can also become graphite with no barrier, which may be too easy, the precursor alone still stops up to 650 °C in rev-vdW-DF2. Other residues, or fragments that don't reach bare C, can still shut the face, so that is no sign of stability either. In rev-vdW-DF2 at 325 to 350 °C a dose converts or removes nearly all of the main solid in the one layer within reach, so with a deeper reach it might go on. Near or below the simulated amounts of O*, DFT's layers rebuild the face or react, so their saturation is unsure, and a real face may go on reacting.", "rev-vdW-DF2": 0.0, "r²SCAN+rVV10": 0.0, "optB88-vdW": 0.0, "RPBE": 0.0}, {"member": "RuAl(110)", "note": "With shared crowding, 50 K. As the precursor lands, a ligand already lets go of much of its hold on the metal, so its binding includes that, and its first barriers aren't those of the whole molecule. Whether a search finds such a form is partly chance, and can make similar precursors' binding differ by over 2 eV. The precursor's carbon has no sink in the model's main runs, so any that stays shuts the face, and limits the growth by assumption. A lack of deposition by the precursor alone, or a window's upper end, is therefore no sign that it's stable. In the other limit, if its carbon can also become graphite with no barrier, which may be too easy, the precursor alone first goes on depositing at 500 °C in rev-vdW-DF2. Only bare C atoms and chains become graphite, so any other fragments can jam the face, and delay that by over 100 K. At 275 °C in optB88-vdW the cycles don't settle, but swing, and their mean is given. Such swings need the model's uniform layer, and may not be real.", "rev-vdW-DF2": 0.0, "r²SCAN+rVV10": 0.0, "optB88-vdW": 25.0, "RPBE": 0.0}], "agreement": {"margin": 25.0, "all methods but RPBE": {"on_each_member's_sign": {"agree": 0, "disagree": 0, "too_close_to_tell": 2}, "on_each_pair's_order": {"agree": 0, "disagree": 0, "too_close_to_tell": 1}}, "all methods": {"on_each_member's_sign": {"agree": 0, "disagree": 0, "too_close_to_tell": 2}, "on_each_pair's_order": {"agree": 0, "disagree": 0, "too_close_to_tell": 1}}, "r²SCAN+rVV10 against rev-vdW-DF2": {"on_each_member's_sign": {"agree": 0, "disagree": 0, "too_close_to_tell": 2}, "on_each_pair's_order": {"agree": 0, "disagree": 0, "too_close_to_tell": 1}, "mean_difference": 0.0, "mean_absolute_difference_as_percent_of_the_mean_size": null, "mean_absolute_difference_in_changes_between_members_as_percent_of_their_mean_size": null}, "optB88-vdW against rev-vdW-DF2": {"on_each_member's_sign": {"agree": 0, "disagree": 0, "too_close_to_tell": 2}, "on_each_pair's_order": {"agree": 0, "disagree": 0, "too_close_to_tell": 1}, "mean_difference": 12.5, "mean_absolute_difference_as_percent_of_the_mean_size": null, "mean_absolute_difference_in_changes_between_members_as_percent_of_their_mean_size": null}, "RPBE against rev-vdW-DF2": {"on_each_member's_sign": {"agree": 0, "disagree": 0, "too_close_to_tell": 2}, "on_each_pair's_order": {"agree": 0, "disagree": 0, "too_close_to_tell": 1}, "mean_difference": 0.0, "mean_absolute_difference_as_percent_of_the_mean_size": null, "mean_absolute_difference_in_changes_between_members_as_percent_of_their_mean_size": null}}}]}